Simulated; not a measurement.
{"material": "Pm-3m PbTiO₃(100) on F-43m BN(100)", "family": "junctions of semiconductors and insulators", "design": {"substrate": "BN F-43m", "film": "PbTiO3 Pm-3m", "fit": 1}, "method": "One abrupt interface between two stoichiometric slabs in vacuum, at 0 K, with the film strained to the substrate. Indices are on the axes of each space group's standard setting. Each crystal was relaxed beforehand in r²SCAN+rVV10 in VASP. The learned potential PET-MAD ranked its faces and endings, and with D3 chose the arrangement, and but for magnetic metals and some other magnets set the film's thinning and inner displacements and each slab's far face, which DFT holds as they are. r²SCAN+rVV10 in our DFT code (PAW, 480 eV, dipole correction) relaxed up to 6 Å on each side of the interface, and the same atoms of each slab alone, for up to three pairs of endings. The values are those of the pair with the highest work of separation less the cost of its two cuts, which is the potential's less what the bare slabs gain in DFT. Band edges are those of the unstrained bulk crystals in HSE06, plus any spin–orbit shift from r²SCAN in VASP, lined up by the atoms' potentials in each slab's middle, and followed to the interface along any field there.", "check_against_measurements": {"summary": "The valence offsets were compared with published measurements on 103 pairs, whatever face was measured, and the conduction offsets on 40, many of them derived from measured gaps. They were 0.91 and 0.93 eV off (root mean square). Half of the valence offsets were within 0.38 eV, but 19 missed by over 1 eV, and the worst by 3.9 eV. Sorted afterwards, those with a face that is said to be made neutral by a partly filled plane, or with a warning of a field, did no better than predicting no change, and those with a gap of over 6 eV were about 1.2 eV off. The work and the dipole are unchecked. About a fifth of the library was added after this comparison: most of its magnets, ordered alloys and semimetals, every crystal of over 24 atoms, and those with Pr, Nd or a noble gas.", "properties": {"valence offset": {"bar": "missed, with a mean error in a change of 0.92 eV, against a bar of 0.35 and 1.76 for predicting no change", "least_change_taken_as_resolved": "0.95 eV"}, "conduction offset": {"bar": "missed, with a mean error in a change of 0.70 eV, against a bar of 0.35 and 1.42 for predicting no change", "least_change_taken_as_resolved": "0.95 eV"}}}, "known_limit": "Our DFT code often warns that a k-mesh, which is shifted off Γ, lacks the crystal's symmetry. For 107 bulk crystals with that warning, the HSE06 gaps were within 0.1 eV of VASP's. Its effect on the slabs is untested.", "warnings": ["Nothing tests how far the two crystals would react in time, or whether this interface could be grown. Other faces, endings or oxygen contents can give very different values."], "caution": "Some of these results are doubtful; see the notes after them.", "substrate": {"formula": "BN", "space_group": "F-43m", "lattice_lengths_A": [3.611, 3.611, 3.611], "face": "(100)", "cells_in_the_ending": 2, "outer_planes_before_relaxing": "B, N₂ at 0.9 Å, B₂ at 1.8 Å, N₂ at 2.7 Å", "on_the_relaxed_bare_face": "each element's outermost atom lies at a depth of 0.0 Å for B and 0.4 Å for N", "hse06_gap_eV": 5.79, "r2scan_rvv10_gap_without_spin_orbit_coupling_eV": 4.96, "spin_orbit_coupling_included": false, "bare_ionisation_energy_eV": 6.3, "bare_electron_affinity_eV": 0.51}, "film": {"formula": "PbTiO3", "space_group": "Pm-3m", "lattice_lengths_A": [3.93, 3.93, 3.93], "face": "(100)", "cells_in_the_ending": 1, "outer_planes_before_relaxing": "TiO₂, PbO at 2.0 Å", "on_the_relaxed_bare_face": "each element's outermost atom lies at a depth of 0.0 Å for O, 0.1 Å for Ti and 1.8 Å for Pb", "note": "The lattice lengths are the unstrained crystal's, and the bare levels the strained film's.", "hse06_gap_eV": 2.71, "r2scan_rvv10_gap_without_spin_orbit_coupling_eV": 1.91, "spin_orbit_coupling_included": true, "bare_ionisation_energy_eV": 6.22, "bare_electron_affinity_eV": 3.52}, "fit": "4 cells of PbTiO₃(100) on 10 of BN(100), with [001] along [02-1], in 65.2 Å² and 260 atoms; the film is strained by +2.7% and +2.7% in the plane and −1.8% along its normal", "values": {"valence_offset_eV": -0.7, "conduction_offset_eV": -3.78, "work_of_separation_J_per_m2": 2.92, "shortest_distance_across_A": 1.37, "interface_dipole_eV": -0.77, "alignment": "staggered (type II), with the lower conduction edge in PbTiO₃ and the higher valence edge in BN"}, "standard_errors": {}, "definitions": {"valence_offset_eV": "The film's valence edge less the substrate's.", "conduction_offset_eV": "The film's conduction edge less the substrate's.", "work_of_separation_J_per_m2": "The energy to part the interface into two relaxed slabs, with the film still strained.", "shortest_distance_across_A": "The shortest distance between an atom of the substrate and one of the film.", "interface_dipole_eV": "How far joining raises the film's levels against the substrate's, from where a common vacuum level puts them."}, "search": ["the learned potential PET-MAD, with D3's dispersion, relaxed 32 placings of 4 pairs of endings, and has a work of separation of 3.13 J/m² for this one", "BN(100) is made neutral by a partly filled outer plane, and ends, before relaxing and in 2 cells of its face, in B, N₂ at 0.9 Å, B₂ at 1.8 Å, N₂ at 2.7 Å", "PbTiO₃ ends, before relaxing and in one cell of its face, in TiO₂, PbO at 2.0 Å"], "other_endings": ["in the same DFT with PbTiO₃ ending in PbO, TiO₂ at 2.0 Å, which ranks 1.44 J/m² behind: valence offset −0.83 eV, conduction offset −3.92 eV, dipole −1.76 eV and work of separation 1.48 J/m², with a bare ionisation energy of 5.38 eV for PbTiO₃ and O–B nearest across (its joined cell's furthest atom, of O, moved 1.33 Å; less sure, for next to no gap in the joined cell, a rearranged joined cell and the start of a reaction or of mixing)"], "bonding": "shortest distance across 1.37 Å (O–B, the film's atom first); contacts within 1.17 times their covalent radii and 0.7 Å of both atoms' shortest: O–B 7.7 per nm² at 1.37–1.41 Å, Ti–N 10.7 per nm² at 2.04–2.46 Å", "structure": {"cell_A": [[-2.553, 7.659, 0.0], [-7.659, -2.553, 0.0], [0.0, 0.0, 46.08]], "symbols": "B N N B B N N B B N N B B N N B B N N B B N N B B N N B B N N B B N N B B N N B B N N B B N N B B N N B B N N B B N N B B N N B B N N B B N N B B N N B B N N B B N N B B N N B B N N B B N N B B N N B B N N B B N N B B N N B B N N B B N N B B N N B B N N B B N N B B N N B B N N B B N N B B N N B B N N B B N N B B N N B Pb O Ti O O Pb O Ti O O Pb O Ti O O Pb O Ti O O Pb O Ti O O Pb O Ti O O Pb O Ti O O Pb O Ti O O Pb O Ti O O Pb O Ti O O Pb O Ti O O Pb O Ti O O Pb O Ti O O Pb O Ti O O Pb O Ti O O Pb O Ti O O Pb O Ti O O Pb O Ti O O Pb O Ti O O Pb O Ti O O", "substrate_atoms": 160, "positions_from_the_learned_potential_A": [[-5.11, 0.0, 6.86], [-5.11, 3.84, 7.24], [-5.11, 1.27, 7.24], [-6.38, 3.83, 8.14], [-6.38, 1.28, 8.14], [-6.37, 2.55, 9.05], [-3.84, 2.55, 9.05], [-5.11, 0.0, 9.96], [-5.11, 2.55, 9.96], [-5.11, 3.83, 10.85], [-5.11, 1.28, 10.85], [-6.38, 3.83, 11.75], [-6.38, 1.28, 11.75], [-6.38, 2.55, 12.65], [-3.83, 2.55, 12.65], [-5.11, 0.0, 13.56], [-5.11, 2.55, 13.56], [-5.11, 3.83, 14.46], [-5.11, 1.28, 14.46], [-3.83, 1.28, 15.36], [-6.38, 1.28, 15.36], [-6.38, 2.55, 16.26], [-3.83, 2.55, 16.26], [-5.11, 0.0, 17.15], [-5.11, 2.56, 17.16], [-5.08, 3.84, 18.05], [-5.11, 1.28, 18.06], [-3.85, 1.27, 18.96], [-6.35, 1.27, 19.01], [-6.25, 2.57, 19.94], [-3.77, 2.56, 19.82], [-4.95, 2.82, 20.59], [-7.66, 2.55, 6.86], [-5.11, -1.27, 7.24], [-7.66, 3.82, 7.24], [-6.38, -1.28, 8.14], [-8.93, 3.83, 8.14], [-8.92, 5.11, 9.05], [-6.4, 5.11, 9.05], [-7.66, 2.55, 9.96], [-7.66, 5.11, 9.96], [-5.11, -1.28, 10.85], [-7.66, 3.83, 10.85], [-6.38, -1.28, 11.75], [-8.94, 3.83, 11.75], [-8.94, 5.11, 12.65], [-6.38, 5.11, 12.65], [-7.66, 2.55, 13.56], [-7.66, 5.11, 13.56], [-5.11, -1.28, 14.46], [-7.66, 3.83, 14.46], [-6.38, 3.83, 15.36], [-8.94, 3.83, 15.36], [-8.94, 5.11, 16.26], [-6.38, 5.11, 16.26], [-7.65, 2.55, 17.17], [-7.66, 5.1, 17.15], [-5.13, -1.27, 18.01], [-7.64, 3.81, 18.04], [-6.35, 3.86, 18.96], [-8.91, 3.84, 18.96], [-8.88, 5.11, 19.81], [-6.42, 5.12, 19.78], [-7.63, 4.88, 20.48], [-0.0, 0.0, 6.86], [-7.66, 1.29, 7.24], [-7.66, -1.28, 7.24], [-1.28, 3.83, 8.14], [-1.28, 1.28, 8.14], [-1.26, 2.55, 9.05], [-6.4, -0.0, 9.05], [-10.21, 5.11, 9.96], [-7.66, 0.0, 9.96], [-7.66, 1.28, 10.85], [-7.66, -1.28, 10.85], [-1.28, 3.83, 11.75], [-1.28, 1.28, 11.75], [-1.28, 2.55, 12.65], [-6.38, 0.0, 12.65], [-7.66, -2.55, 13.56], [-7.66, 0.0, 13.56], [-7.66, 1.28, 14.46], [-7.66, -1.28, 14.46], [-6.38, -1.28, 15.36], [-1.28, 1.28, 15.36], [-1.28, 2.55, 16.26], [-6.38, 0.0, 16.26], [-0.01, -0.0, 17.17], [-7.66, -0.0, 17.19], [-7.64, 1.29, 18.1], [-7.69, -1.29, 18.08], [-6.39, -1.33, 18.94], [-1.34, 1.26, 19.01], [-1.26, 2.57, 19.94], [-6.43, -0.04, 19.85], [-7.65, -0.29, 20.57], [-2.56, 2.55, 6.86], [-2.55, 6.39, 7.24], [-2.55, 3.82, 7.24], [-3.83, 6.38, 8.14], [-3.83, 3.83, 8.14], [-3.82, 5.11, 9.05], [-8.95, 2.55, 9.05], [-2.55, 2.55, 9.96], [-2.55, 5.11, 9.96], [-2.55, 6.38, 10.85], [-2.55, 3.83, 10.85], [-3.83, 6.38, 11.75], [-3.83, 3.83, 11.75], [-3.83, 5.11, 12.65], [-8.94, 2.55, 12.65], [-2.55, 2.55, 13.56], [-2.55, 5.11, 13.56], [-2.55, 6.38, 14.46], [-2.55, 3.83, 14.46], [-1.28, 3.83, 15.36], [-3.83, 3.83, 15.36], [-3.83, 5.11, 16.26], [-8.94, 2.55, 16.26], [-2.55, 2.55, 17.17], [-2.54, 5.11, 17.17], [-2.55, 6.4, 18.06], [-2.51, 3.82, 18.05], [-8.9, 1.3, 19.02], [-3.78, 3.87, 18.93], [-3.72, 5.1, 19.79], [-8.91, 2.58, 19.91], [-2.55, 5.42, 20.52], [-5.11, 5.11, 6.86], [-2.55, 1.29, 7.24], [-5.11, 6.38, 7.24], [-3.83, 1.28, 8.14], [-3.83, -1.28, 8.14], [-3.82, -0.0, 9.05], [-1.29, -0.0, 9.05], [-5.11, 5.11, 9.96], [-2.55, 0.0, 9.96], [-2.55, 1.28, 10.85], [-5.11, 6.38, 10.85], [-3.83, 1.28, 11.75], [-3.83, -1.28, 11.75], [-3.83, 0.0, 12.65], [-1.28, 0.0, 12.65], [-5.11, 5.11, 13.56], [-2.55, 0.0, 13.56], [-2.55, 1.28, 14.46], [-5.11, 6.38, 14.46], [-3.83, 6.38, 15.36], [-3.83, -1.28, 15.36], [-3.83, 0.0, 16.26], [-1.28, 0.0, 16.26], [-5.1, 5.11, 17.15], [-2.56, -0.0, 17.16], [-2.57, 1.27, 18.06], [-5.12, 6.38, 18.04], [-3.85, 6.37, 18.98], [-6.43, 6.34, 18.92], [-3.96, -0.02, 19.85], [-1.45, -0.0, 19.92], [-2.76, -0.27, 20.53], [-8.73, 3.67, 39.16], [-5.48, -1.22, 39.22], [-5.17, -1.33, 37.39], [-7.34, -1.81, 37.36], [-7.38, 4.49, 37.36], [-8.91, 3.75, 35.35], [-5.45, -1.22, 35.4], [-5.34, -1.26, 33.47], [-7.25, -1.9, 33.47], [-7.25, 4.48, 33.47], [-9.17, 3.84, 31.54], [-5.34, -1.26, 31.54], [-5.34, -1.26, 29.61], [-7.25, -1.9, 29.61], [-7.25, 4.48, 29.61], [-9.17, 3.84, 27.68], [-5.34, -1.26, 27.68], [-5.37, -1.38, 25.76], [-7.15, -1.84, 25.78], [-7.23, 4.56, 25.75], [-9.28, 3.49, 24.01], [-5.16, -1.05, 23.54], [-5.29, -0.48, 21.61], [-7.4, -1.04, 21.72], [-7.56, 4.35, 21.77], [-7.45, -0.16, 39.16], [-6.75, 2.61, 39.22], [-6.45, 2.5, 37.39], [-8.62, 2.02, 37.36], [-6.11, 0.66, 37.36], [-7.63, -0.08, 35.35], [-6.72, 2.61, 35.4], [-6.62, 2.57, 33.47], [-8.53, 1.93, 33.47], [-5.98, 0.65, 33.47], [-7.89, 0.02, 31.54], [-6.62, 2.57, 31.54], [-6.62, 2.57, 29.61], [-8.53, 1.93, 29.61], [-5.98, 0.65, 29.61], [-7.89, 0.02, 27.68], [-6.62, 2.57, 27.68], [-6.67, 2.53, 25.77], [-8.49, 1.94, 25.78], [-5.97, 0.72, 25.7], [-7.96, -0.02, 24.14], [-6.78, 2.75, 23.74], [-7.25, 2.46, 21.74], [-8.61, 1.39, 22.16], [-5.76, 1.12, 22.04], [-4.9, 4.95, 39.16], [-1.65, 0.06, 39.22], [-1.34, -0.05, 37.39], [-3.51, -0.54, 37.36], [-3.55, 5.76, 37.36], [-5.08, 5.02, 35.35], [-1.62, 0.05, 35.4], [-1.51, 0.02, 33.47], [-3.43, -0.62, 33.47], [-3.43, 5.76, 33.47], [-5.34, 5.12, 31.54], [-1.51, 0.02, 31.54], [-1.51, 0.02, 29.61], [-3.43, -0.62, 29.61], [-3.43, 5.76, 29.61], [-5.34, 5.12, 27.68], [-1.51, 0.02, 27.68], [-1.58, -0.12, 25.81], [-3.38, -0.57, 25.71], [-3.4, 5.78, 25.86], [-5.64, 4.9, 23.48], [-1.14, -0.06, 23.85], [-1.03, 0.02, 22.05], [-2.87, -0.8, 21.79], [-2.68, 6.08, 21.74], [-3.62, 1.12, 39.16], [-2.92, 3.89, 39.22], [-2.62, 3.78, 37.39], [-4.79, 3.29, 37.36], [-2.28, 1.93, 37.36], [-3.8, 1.19, 35.35], [-2.89, 3.88, 35.4], [-2.79, 3.84, 33.47], [-4.7, 3.21, 33.47], [-2.15, 1.93, 33.47], [-4.06, 1.29, 31.54], [-2.79, 3.84, 31.54], [-2.79, 3.84, 29.61], [-4.7, 3.21, 29.61], [-2.15, 1.93, 29.61], [-4.06, 1.29, 27.68], [-2.79, 3.84, 27.68], [-2.95, 3.75, 25.72], [-4.74, 3.2, 25.79], [-2.12, 1.93, 25.74], [-4.18, 1.22, 24.06], [-2.86, 3.92, 23.89], [-2.64, 3.1, 21.53], [-4.67, 3.39, 21.79], [-2.35, 1.58, 22.24]], "relaxed_positions_A": [[-5.11, 0.0, 6.86], [-5.11, 3.84, 7.24], [-5.11, 1.27, 7.24], [-6.38, 3.83, 8.14], [-6.38, 1.28, 8.14], [-6.37, 2.55, 9.05], [-3.84, 2.55, 9.05], [-5.11, 0.0, 9.96], [-5.11, 2.55, 9.96], [-5.11, 3.83, 10.85], [-5.11, 1.28, 10.85], [-6.38, 3.83, 11.75], [-6.38, 1.28, 11.75], [-6.38, 2.55, 12.65], [-3.83, 2.55, 12.65], [-5.11, 0.0, 13.56], [-5.11, 2.55, 13.56], [-5.11, 3.83, 14.46], [-5.11, 1.28, 14.46], [-3.83, 1.28, 15.36], [-6.38, 1.28, 15.36], [-6.38, 2.55, 16.26], [-3.83, 2.55, 16.26], [-5.11, 0.0, 17.15], [-5.11, 2.56, 17.17], [-5.08, 3.84, 18.06], [-5.12, 1.28, 18.07], [-3.86, 1.28, 18.96], [-6.35, 1.28, 19.01], [-6.25, 2.57, 19.95], [-3.78, 2.56, 19.83], [-4.95, 2.81, 20.59], [-7.66, 2.55, 6.86], [-5.11, -1.27, 7.24], [-7.66, 3.82, 7.24], [-6.38, -1.28, 8.14], [-8.93, 3.83, 8.14], [-8.92, 5.11, 9.05], [-6.4, 5.11, 9.05], [-7.66, 2.55, 9.96], [-7.66, 5.11, 9.96], [-5.11, -1.28, 10.85], [-7.66, 3.83, 10.85], [-6.38, -1.28, 11.75], [-8.94, 3.83, 11.75], [-8.94, 5.11, 12.65], [-6.38, 5.11, 12.65], [-7.66, 2.55, 13.56], [-7.66, 5.11, 13.56], [-5.11, -1.28, 14.46], [-7.66, 3.83, 14.46], [-6.38, 3.83, 15.36], [-8.94, 3.83, 15.36], [-8.94, 5.11, 16.26], [-6.38, 5.11, 16.26], [-7.65, 2.55, 17.17], [-7.66, 5.1, 17.15], [-5.13, -1.27, 18.02], [-7.64, 3.8, 18.06], [-6.35, 3.86, 18.96], [-8.92, 3.85, 18.96], [-8.89, 5.11, 19.84], [-6.42, 5.12, 19.8], [-7.64, 4.85, 20.48], [-0.0, 0.0, 6.86], [-7.66, 1.29, 7.24], [-7.66, -1.28, 7.24], [-1.28, 3.83, 8.14], [-1.28, 1.28, 8.14], [-1.26, 2.55, 9.05], [-6.4, -0.0, 9.05], [-10.21, 5.11, 9.96], [-7.66, 0.0, 9.96], [-7.66, 1.28, 10.85], [-7.66, -1.28, 10.85], [-1.28, 3.83, 11.75], [-1.28, 1.28, 11.75], [-1.28, 2.55, 12.65], [-6.38, 0.0, 12.65], [-7.66, -2.55, 13.56], [-7.66, 0.0, 13.56], [-7.66, 1.28, 14.46], [-7.66, -1.28, 14.46], [-6.38, -1.28, 15.36], [-1.28, 1.28, 15.36], [-1.28, 2.55, 16.26], [-6.38, 0.0, 16.26], [-0.01, 0.01, 17.17], [-7.66, -0.0, 17.19], [-7.64, 1.29, 18.11], [-7.69, -1.29, 18.09], [-6.39, -1.33, 18.94], [-1.35, 1.26, 19.02], [-1.25, 2.57, 19.94], [-6.43, -0.03, 19.86], [-7.65, -0.29, 20.58], [-2.56, 2.55, 6.86], [-2.55, 6.39, 7.24], [-2.55, 3.82, 7.24], [-3.83, 6.38, 8.14], [-3.83, 3.83, 8.14], [-3.82, 5.11, 9.05], [-8.95, 2.55, 9.05], [-2.55, 2.55, 9.96], [-2.55, 5.11, 9.96], [-2.55, 6.38, 10.85], [-2.55, 3.83, 10.85], [-3.83, 6.38, 11.75], [-3.83, 3.83, 11.75], [-3.83, 5.11, 12.65], [-8.94, 2.55, 12.65], [-2.55, 2.55, 13.56], [-2.55, 5.11, 13.56], [-2.55, 6.38, 14.46], [-2.55, 3.83, 14.46], [-1.28, 3.83, 15.36], [-3.83, 3.83, 15.36], [-3.83, 5.11, 16.26], [-8.94, 2.55, 16.26], [-2.54, 2.55, 17.17], [-2.54, 5.11, 17.17], [-2.56, 6.41, 18.07], [-2.51, 3.83, 18.06], [-8.9, 1.3, 19.02], [-3.76, 3.88, 18.94], [-3.72, 5.11, 19.82], [-8.91, 2.58, 19.94], [-2.55, 5.47, 20.53], [-5.11, 5.11, 6.86], [-2.55, 1.29, 7.24], [-5.11, 6.38, 7.24], [-3.83, 1.28, 8.14], [-3.83, -1.28, 8.14], [-3.82, -0.0, 9.05], [-1.29, -0.0, 9.05], [-5.11, 5.11, 9.96], [-2.55, 0.0, 9.96], [-2.55, 1.28, 10.85], [-5.11, 6.38, 10.85], [-3.83, 1.28, 11.75], [-3.83, -1.28, 11.75], [-3.83, 0.0, 12.65], [-1.28, 0.0, 12.65], [-5.11, 5.11, 13.56], [-2.55, 0.0, 13.56], [-2.55, 1.28, 14.46], [-5.11, 6.38, 14.46], [-3.83, 6.38, 15.36], [-3.83, -1.28, 15.36], [-3.83, 0.0, 16.26], [-1.28, 0.0, 16.26], [-5.1, 5.11, 17.16], [-2.56, 0.0, 17.16], [-2.57, 1.27, 18.08], [-5.12, 6.38, 18.05], [-3.86, 6.37, 18.99], [-6.44, 6.34, 18.92], [-3.96, -0.01, 19.84], [-1.46, -0.0, 19.94], [-2.76, -0.27, 20.54], [-8.69, 3.68, 39.19], [-5.44, -1.21, 39.25], [-5.14, -1.32, 37.42], [-7.3, -1.8, 37.39], [-7.35, 4.5, 37.39], [-8.87, 3.76, 35.38], [-5.41, -1.21, 35.43], [-5.3, -1.25, 33.5], [-7.22, -1.89, 33.5], [-7.22, 4.49, 33.5], [-9.13, 3.85, 31.57], [-5.3, -1.25, 31.57], [-5.3, -1.25, 29.64], [-7.22, -1.89, 29.64], [-7.22, 4.49, 29.64], [-9.13, 3.85, 27.71], [-5.3, -1.25, 27.71], [-5.33, -1.41, 25.68], [-7.14, -1.85, 25.83], [-7.2, 4.53, 25.78], [-9.23, 3.5, 24.03], [-5.23, -1.08, 23.76], [-5.26, -0.5, 21.51], [-7.41, -1.05, 21.73], [-7.55, 4.34, 21.78], [-7.42, -0.15, 39.19], [-6.72, 2.62, 39.25], [-6.41, 2.51, 37.42], [-8.58, 2.03, 37.39], [-6.07, 0.67, 37.39], [-7.59, -0.07, 35.38], [-6.69, 2.62, 35.43], [-6.58, 2.58, 33.5], [-8.5, 1.94, 33.5], [-5.94, 0.66, 33.5], [-7.86, 0.03, 31.57], [-6.58, 2.58, 31.57], [-6.58, 2.58, 29.64], [-8.5, 1.94, 29.64], [-5.94, 0.66, 29.64], [-7.86, 0.03, 27.71], [-6.58, 2.58, 27.71], [-6.62, 2.53, 25.78], [-8.46, 1.94, 25.79], [-5.93, 0.75, 25.75], [-7.84, -0.03, 24.12], [-6.71, 2.72, 23.77], [-7.23, 2.49, 21.74], [-8.57, 1.39, 22.18], [-5.69, 1.05, 22.05], [-4.86, 4.96, 39.19], [-1.61, 0.07, 39.25], [-1.31, -0.04, 37.42], [-3.47, -0.53, 37.39], [-3.52, 5.77, 37.39], [-5.04, 5.03, 35.38], [-1.58, 0.06, 35.43], [-1.47, 0.03, 33.5], [-3.39, -0.61, 33.5], [-3.39, 5.77, 33.5], [-5.3, 5.13, 31.57], [-1.47, 0.03, 31.57], [-1.47, 0.03, 29.64], [-3.39, -0.61, 29.64], [-3.39, 5.77, 29.64], [-5.3, 5.13, 27.71], [-1.47, 0.03, 27.71], [-1.51, -0.13, 25.84], [-3.32, -0.56, 25.75], [-3.35, 5.81, 25.89], [-5.44, 4.8, 23.54], [-1.1, -0.04, 23.86], [-1.03, 0.03, 22.05], [-2.9, -0.77, 21.82], [-2.69, 6.09, 21.77], [-3.59, 1.13, 39.19], [-2.89, 3.9, 39.25], [-2.58, 3.79, 37.42], [-4.75, 3.3, 37.39], [-2.24, 1.94, 37.39], [-3.76, 1.2, 35.38], [-2.86, 3.89, 35.43], [-2.75, 3.85, 33.5], [-4.67, 3.22, 33.5], [-2.11, 1.94, 33.5], [-4.03, 1.3, 31.57], [-2.75, 3.85, 31.57], [-2.75, 3.85, 29.64], [-4.67, 3.22, 29.64], [-2.11, 1.94, 29.64], [-4.03, 1.3, 27.71], [-2.75, 3.85, 27.71], [-2.87, 3.72, 25.74], [-4.7, 3.22, 25.8], [-2.11, 1.95, 25.74], [-4.13, 1.17, 24.08], [-2.89, 3.98, 23.91], [-2.61, 3.12, 21.51], [-4.65, 3.36, 21.82], [-2.34, 1.61, 22.25]], "largest_force_eV_per_A": 0.145}, "notes_on_the_results": {"warnings": ["BN's bare levels, and so the dipole, are those of its partly filled plane, and may be far from a real surface's. So may the line-up, where the crystals hardly bond.", "The crystals have begun to react or mix, and the values include that. These atoms have lost at least half of their shortest bonds to their own crystal, and are bonded to the other: 3 O of PbTiO₃ (from Ti to B)."]}, "run_times": ["structure search with the learned potential PET-MAD and D3 (260 atoms): 1,635 s on 16 vCPUs (AMD EPYC).", "r²SCAN+rVV10 potentials and edges of a bulk crystal in our DFT code, 2 runs (2 to 5 atoms): 5 to 7 s each on 16 vCPUs (AMD EPYC).", "HSE06 band edges of a bulk crystal in our DFT code, 2 runs (2 to 5 atoms): 5 to 6 s each on 16 vCPUs (AMD EPYC).", "r²SCAN+rVV10 relaxation of a slab in our DFT code, 7 runs (100 to 260 atoms): 67 to 1,311 s each on 16 vCPUs (AMD EPYC, Intel Xeon).", "r²SCAN+rVV10 single point of a slab in our DFT code, 5 runs (100 to 260 atoms): 61 to 418 s each on 16 vCPUs (AMD EPYC, Intel Xeon)."]}